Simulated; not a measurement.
{"formula": "Y5Ag2In4", "space_group": "Pbam", "property": "Bader charges", "method": {"name": "r²SCAN, with Bader's analysis of the density", "program": "our DFT code", "known_error": "In our tests on over 100 crystals, our DFT code's and VASP's mean charges of an element differed by 0.01 e in the median, and by about 0.3 e at most, in perchlorates, where our DFT code's match a calculation with all the electrons."}, "notes": ["Sites are numbered by element in the order of the structure's list, and are given only where an element's atoms differ by 0.05 e or more.", "A Bader charge is not an oxidation state: in a salt it's usually smaller, and in an alloy it also counts how the atoms share the space.", "Our own script averages the atoms' charges, and gives any maximum of the density on a bond between two like atoms of a non-metal or metalloid to those atoms.", "Electrons between the atoms, as in an electride, count as an atom's unless the density has a maximum there."], "caution": "The crystal's structure or ground state is in some doubt; see the notes after the results.", "structure": {"cell": {"a": 8.191, "b": 18.333, "c": 3.688}, "sites": [["Y", "2a", 0, 0, 0], ["Y", "4g", 0.1206, 0.422, 0], ["Y", "4g", 0.2285, 0.2135, 0], ["Ag", "4h", 0.0212, 0.3034, 0.5], ["In", "4h", 0.0897, 0.8497, 0.5], ["In", "4h", 0.2095, 0.5676, 0.5]], "relaxed_in": "r²SCAN", "starting_structure": "a guess, made by putting other elements into another crystal's structure, and relaxing or resizing it with learned potentials"}, "values": {"mean_charges_e": {"Y": 1.51, "Ag": -1.43, "In": -1.17}, "charges_of_unlike_sites_e": {"Y1": 1.39, "Y2": 1.47, "Y3": 1.62, "In1": -1.0, "In2": -1.35}, "mean_basin_volumes_Å3": {"Y": 17.8, "Ag": 27.4, "In": 33.3}}, "ground_state": {"method": "r²SCAN", "program": "our DFT code", "energy_above_hull_meV_per_atom": 6, "magnetic_order": "ferromagnetic", "kind_of_order_is_decided_in_this_method": false}, "notes_on_the_results": {"notes": ["The remaining notes are on the crystal's structure and ground state.", "The magnetic order is undecided, since the lowest states are too close to rank with confidence. DFT often gives a metal weak moments that the real one lacks, so this one's may not be real."]}, "run_times": {"this_property": ["Our DFT code, r²SCAN single point with Bader charges (22 atoms, 180 k-points, spin-polarised): 1.9 min on 16 vCPUs (AMD EPYC)."]}}